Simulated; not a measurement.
{"formula": "Sr3Pt2O6", "space_group": "C2/c", "property": "lattice thermal conductivity", "of": {"temperature_K": 300}, "method": {"name": "the phonons' Boltzmann equation with three-phonon, four-phonon and isotope scattering, and wave-like tunnelling between branches, on forces from r²SCAN", "program": "The DFT code, phono3py 4.13 and FourPhonon 1.3, with our own scripts for the force constants", "known_error": "In our test of r²SCAN near 300 K on 44 crystals that are bonded in three dimensions, it lay typically 13% above single crystals' measured values and 50% above polycrystals', and one in ten was off by a factor of 2."}, "notes": ["The crystal is taken as perfectly ordered, and any mixing of its elements on one kind of site, as in a solid solution, would usually lower the conductivity, and greatly if their masses differ widely.", "The conductivity is a mean over directions, for the perfect lattice as it is at 0 K, whether or not that survives to this temperature.", "The force constants were fitted to the forces in 70 randomly displaced supercells, with Born charges found by perturbation theory with r²SCAN.", "The strongest bonds set the cubic forces' share, which says little of a loosely held atom.", "The carriers' medians are weighted by the heat that each mode carries, and that of the free path needn't be the product of the other two. These medians follow whichever modes still carry the heat, so more scattering can raise them.", "The carriers' speed along a direction is only its part that way, and the figures that name no direction are of the mean.", "Branches are counted from the lowest at each wavevector.", "The phonons' mesh has 250 wavevectors, and a listed mode's share of the heat is that of all its equivalent wavevectors together. The modes nearest Γ also stand for the longer waves that the mesh misses, so their shares, and those of the lowest frequencies, depend on the mesh.", "Tunnelling between branches is in the conductivity, and is left out of the shares of the heat and of the medians.", "An element's sites are numbered in the order in which the structure lists them.", "Wavevectors q are in the reciprocal axes of the conventional cell.", "The values leave out spin–orbit coupling.", "The remaining notes are on the crystal's structure and ground state.", "In our tests on compounds of Rh, Ir, Pd, Pt or Au with oxygen or a halogen, the gap in r²SCAN was typically 30 to 50% narrower than HSE06's, which may itself be too wide."], "values": {"conductivity_W_per_m_K": 4.7, "conductivity_by_axis_W_per_m_K": {"a": 5.5, "b": 3.3, "c": 5.4}, "principal_conductivities_W_per_m_K": [3.3, 4.0, 6.8], "isotopically_pure_conductivity_W_per_m_K": 4.7, "conductivity_in_100_nm_grains_W_per_m_K": 3.5, "conductivity_by_axis_within_one_100_nm_grain_W_per_m_K": {"a": 4.1, "b": 2.3, "c": 4.0}, "frequency_below_which_heat_is_carried_in_100_nm_grains_cm-1": {"50%": 66, "90%": 201}, "percent_of_heat_by_the_lowest_three_branches_in_100_nm_grains": 60, "lattice_thermal_diffusivity_mm2_per_s": 2.0, "isochoric_heat_capacity_MJ_per_m3_K": 2.35, "heat_carriers": {"median_free_path_nm": 29, "median_speed_km_per_s": 2.4, "median_lifetime_ps": 11, "percent_of_heat_capacity_that_carries_half_the_heat": 1.3}, "heat_carriers_along_the_best_direction": {"median_speed_km_per_s": 1.8, "median_lifetime_ps": 9.6, "percent_of_heat_capacity_that_carries_half_the_heat": 1.4}, "heat_carriers_along_the_worst_direction": {"median_speed_km_per_s": 1.7, "median_lifetime_ps": 14, "percent_of_heat_capacity_that_carries_half_the_heat": 0.47}, "frequency_below_which_heat_is_carried_cm-1": {"50%": 58, "90%": 157}, "percent_of_heat_by_frequency_cm-1": {"0 to 25": 7, "25 to 50": 33, "50 to 75": 28, "75 to 100": 12, "100 to 125": 4, "125 to 150": 5, "150 to 175": 3, "175 to 200": 1, "200 to 225": 1, "225 to 250": 1, "over 250": 5}, "percent_of_heat_by_branch": {"1": 21, "2": 24, "3": 25, "4": 5, "5": 3, "6": 1, "7 to 66": 21}, "modes_that_carry_the_most_heat": [{"branch": 3, "at": "q = (1/5, 0, 0)", "equivalent_wavevectors": 2, "frequency_cm-1": 32, "speed_km_per_s": 4.5, "lifetime_ps": 39, "percent_of_heat": 2.9}, {"branch": 3, "at": "q = (0, 1/5, 0)", "equivalent_wavevectors": 2, "frequency_cm-1": 30, "speed_km_per_s": 4.3, "lifetime_ps": 36, "percent_of_heat": 2.3}, {"branch": 3, "at": "q = (1/5, 1/5, 0)", "equivalent_wavevectors": 4, "frequency_cm-1": 44, "speed_km_per_s": 4.3, "lifetime_ps": 18, "percent_of_heat": 2.2}, {"branch": 3, "at": "q = (0, 1/5, 1/5)", "equivalent_wavevectors": 4, "frequency_cm-1": 55, "speed_km_per_s": 4.2, "lifetime_ps": 14, "percent_of_heat": 2.1}, {"branch": 3, "at": "q = (0, 0, 1/5)", "equivalent_wavevectors": 2, "frequency_cm-1": 48, "speed_km_per_s": 4.6, "lifetime_ps": 16, "percent_of_heat": 1.9}, {"branch": 2, "at": "q = (1/5, 1/5, 0)", "equivalent_wavevectors": 4, "frequency_cm-1": 26, "speed_km_per_s": 2.7, "lifetime_ps": 35, "percent_of_heat": 1.7}, {"branch": 3, "at": "q = (1/5, 1/5, −1/5)", "equivalent_wavevectors": 4, "frequency_cm-1": 65, "speed_km_per_s": 4.3, "lifetime_ps": 12, "percent_of_heat": 1.6}, {"branch": 2, "at": "q = (1/5, 0, 0)", "equivalent_wavevectors": 2, "frequency_cm-1": 20, "speed_km_per_s": 2.9, "lifetime_ps": 51, "percent_of_heat": 1.6}], "heat_capacity_weighted_anharmonic_linewidth_percent_of_frequency": 1.5, "cubic_forces_at_classical_thermal_displacements_percent_of_harmonic": 15, "four_phonon_percent_of_heat_carrying_phonons_scattering": 5, "tunnelling_percent_of_conductivity": 7}, "structure": {"cell": {"a": 9.511, "b": 9.869, "c": 6.77, "beta": 90.96}, "sites": [["Sr", "4e", 0, 0.5913, 0.25], ["Sr", "8f", 0.1826, 0.075, 0.6258], ["Pt", "4c", 0.25, 0.25, 0], ["Pt", "4e", 0, 0.1804, 0.25], ["O", "8f", 0.054, 0.1737, 0.9585], ["O", "8f", 0.1574, 0.4324, 0.0636], ["O", "8f", 0.2148, 0.1849, 0.28]], "relaxed_in": "r²SCAN", "starting_structure": "a guess, made by putting other elements into another crystal's structure, and relaxing or resizing it with learned potentials"}, "ground_state": {"method": "r²SCAN", "program": "dft", "energy_above_hull_meV_per_atom": 0, "magnetic_order": "none"}, "notes_on_the_results": {"notes": ["The direction of the lowest principal value lies along b.", "The conductivity would be 6% higher without four-phonon scattering, and unchanged in the relaxation-time approximation.", "Our own correction for the longest sound waves, which phono3py's mesh samples poorly, gives 12% of the conductivity.", "The grains' walls are taken to scatter every phonon. The conductivity in grains includes 0.32 W/(m K) of tunnelling, which was calculated again with the walls' scattering added to the modes' widths. The values by axis within one grain include tunnelling.", "Tunnelling isn't calculated again for the mean values without four-phonon scattering and with one isotope of each element, but is held at 0.32 W/(m K).", "By the fitted force constants, the lowest optical mode at Γ is 75 cm⁻¹, with 69% of its kinetic energy on Pt (69% on Pt2), 16% on O and 15% on Sr; and the lowest mode of the waves that double the cell, at q = (1/2, 1/2, 0), is 46 cm⁻¹, with 56% of its kinetic energy on Pt (39% on Pt2 and 17% on Pt1), 33% on Sr (28% on Sr2) and 11% on O. A mode can be low because its atoms are heavy, so these shares needn't show which atom is held most loosely.", "A separate calculation of its harmonic spectrum, by frozen waves, found no imaginary mode at its own wavevectors."]}, "run_times": {"this_property": ["Drawing of randomly displaced supercells: 3 s on 4 vCPUs (AMD EPYC).", "r²SCAN single point, 62 runs: from 6 s (110 atoms, 2 k-points) to 52 s (110 atoms, 4 k-points) on 16 vCPUs, summing to 18 min.", "r²SCAN single point, 12 runs (66 atoms, 4 k-points): 27 to 32 s each on 4 vCPUs, summing to 6.1 min.", "r²SCAN DFPT permittivity and Born charges with their ground state (22 atoms, 48 k-points, further k-points of its own for the field's response): 12 s on 16 vCPUs (AMD EPYC).", "phono3py and FourPhonon, phonon Boltzmann transport with three-phonon scattering and randomly sampled four-phonon processes, after a fit of force constants to given forces (22 atoms, 250 three-phonon q-points): 6.0 min on 16 vCPUs (AMD EPYC).", "Together these used 6.8 vCPU-hours."]}}